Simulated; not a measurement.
{"series": "Al at the Σ9 (114)[1-10] symmetric tilt boundary of fcc metals", "what_changes": "the host", "about": "These values are gathered from the members' own records, and the series may have further members that aren't given here. A pair of members is compared in the methods that have both. The methods disagree on it if two put it in opposite orders, each by more than any stated margin, and it's otherwise too close to tell if one is within that margin. Signs are counted likewise. A percentage is null where the mean size is within the margin. Agreement between methods doesn't show that they're right.", "quantities": [{"quantity": "segregation energy, in eV: the guest's lowest form at the boundary less its lowest in the bulk, so negative where it's bound", "methods_and_checks": ["r²SCAN relaxations, from a learned potential's search, with the other methods as single points on those structures, scaled to their own lattices. They're at 0 K, with one guest in a small periodic cell. In our tests on 14 cases in metals, twice the area moved the lowest segregation energy by 0.04 eV on average (6% of the mean size, and at most 0.20 eV), and the change in the work of separation by 0.05 eV on average (5% of the mean size, and at most 0.39 eV). Harder searches on other potentials found a form over 0.05 eV lower, in the bulk or at the boundary, in none of 40 random cases, and on the faces in 1 of 40. This sort missed its lab check, of segregation energies in metals. Differences between guests' enthalpies in one metal were off by 0.43 eV, or 139% of their measured size. The median of three of our higher-energy boundaries stood for a polycrystal. Ours is the lowest site's energy at 0 K, while a measurement is made hot, and averages over many sites."], "members": [{"member": "Cu", "r²SCAN": -0.09, "PBEsol": -0.11, "RPBE": -0.03}, {"member": "Rh", "r²SCAN": -0.18, "PBEsol": -0.19, "RPBE": -0.16}, {"member": "Ir", "r²SCAN": -0.36, "PBEsol": -0.42, "RPBE": -0.36}], "agreement": {"margin": 0.05, "all methods": {"on_each_member's_sign": {"agree": 2, "disagree": 0, "too_close_to_tell": 1}, "on_each_pair's_order": {"agree": 3, "disagree": 0}}, "PBEsol against r²SCAN": {"on_each_member's_sign": {"agree": 3, "disagree": 0}, "on_each_pair's_order": {"agree": 3, "disagree": 0}, "mean_difference": -0.03, "mean_absolute_difference_as_percent_of_the_mean_size": 14.3, "mean_absolute_difference_in_changes_between_members_as_percent_of_their_mean_size": 18.5}, "RPBE against r²SCAN": {"on_each_member's_sign": {"agree": 2, "disagree": 0, "too_close_to_tell": 1}, "on_each_pair's_order": {"agree": 3, "disagree": 0}, "mean_difference": 0.0267, "mean_absolute_difference_as_percent_of_the_mean_size": 12.7, "mean_absolute_difference_in_changes_between_members_as_percent_of_their_mean_size": 22.2}}}, {"quantity": "change in the ideal work of separation, in eV for each guest, when the boundary is parted into two free faces, with the guest in its lowest form on or just under either face", "methods_and_checks": ["r²SCAN relaxations, from a learned potential's search, with the other methods as single points on those structures, scaled to their own lattices. They're at 0 K, with one guest in a small periodic cell. In our tests on 14 cases in metals, twice the area moved the lowest segregation energy by 0.04 eV on average (6% of the mean size, and at most 0.20 eV), and the change in the work of separation by 0.05 eV on average (5% of the mean size, and at most 0.39 eV). Harder searches on other potentials found a form over 0.05 eV lower, in the bulk or at the boundary, in none of 40 random cases, and on the faces in 1 of 40. This sort passed its lab check, of the sign of a guest's effect on cohesion in metals. Most of those measurements are loose, and the size of the change is unchecked."], "members": [{"member": "Cu", "r²SCAN": -0.08, "PBEsol": -0.08, "RPBE": -0.01}, {"member": "Rh", "note": "In r²SCAN, on the faces, the cell without the guest is magnetic, which may be an artefact. So its faces are metastable, and the value of a guest that disturbs them is unsure by up to about 0.5 eV.", "r²SCAN": -0.27, "PBEsol": -0.24, "RPBE": -0.25}, {"member": "Ir", "note": "The parted cell's thin grains or its second boundary changed as it relaxed. ", "r²SCAN": -0.47, "PBEsol": -0.36, "RPBE": -0.39}], "agreement": {"margin": 0.05, "all methods": {"on_each_member's_sign": {"agree": 2, "disagree": 0, "too_close_to_tell": 1}, "on_each_pair's_order": {"agree": 3, "disagree": 0}}, "PBEsol against r²SCAN": {"on_each_member's_sign": {"agree": 3, "disagree": 0}, "on_each_pair's_order": {"agree": 3, "disagree": 0}, "mean_difference": 0.0467, "mean_absolute_difference_as_percent_of_the_mean_size": 17.1, "mean_absolute_difference_in_changes_between_members_as_percent_of_their_mean_size": 28.2}, "RPBE against r²SCAN": {"on_each_member's_sign": {"agree": 2, "disagree": 0, "too_close_to_tell": 1}, "on_each_pair's_order": {"agree": 3, "disagree": 0}, "mean_difference": 0.0567, "mean_absolute_difference_as_percent_of_the_mean_size": 20.7, "mean_absolute_difference_in_changes_between_members_as_percent_of_their_mean_size": 15.4}}}]}